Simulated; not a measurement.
{"material": "I4₁md TaAs(001) on P4₁2₁2 TeO₂(100)", "family": "metals on semiconductors and insulators", "design": {"substrate": "TeO2", "film": "TaAs", "fit": 1}, "method": "One abrupt interface between two stoichiometric slabs in vacuum, at 0 K, with the film strained to the substrate. The bulk runs that line the slabs up are on that build too, but HSE06's edges are from an earlier one, and keep the places that they have there against the middle of r²SCAN+rVV10's gap. Indices are on the axes of each space group's standard setting. Each crystal was relaxed beforehand in r²SCAN+rVV10 in VASP. The learned potential PET-MAD ranked its faces and endings, and with D3 chose the arrangement, and but for magnetic metals and some other magnets set the film's thinning and inner displacements and each slab's far face, which DFT holds as they are. On earlier builds of our DFT code (PAW, 480 eV, dipole correction), r²SCAN+rVV10 first relaxed up to 6 Å on each side of the interface, and the same atoms of each slab alone, for up to three pairs of endings. The reported pair is the one that then had the highest work of separation less the cost of its two cuts, which is the potential's less what the bare slabs gain in DFT. The (001) of TaAs is cut with its metal outermost. Wherever its bare slab's outer plane isn't yet wholly of As, the method starts that slab again with its outer bilayer slid and turned over, so that each Ta lies over an atom of As in the next bilayer, and each As over one of Ta. The film is then joined to the substrate again. PET-MAD, with D3, tries 48 placings of the two relaxed slabs as rigid bodies, and r²SCAN+rVV10 relaxes the best. That cell ends 2.10 J/m² above the first, so the first is reported. In the reported joined cell, TaAs's outer plane is still wholly of Ta. The other bare slab is the search's own, and may not be its lowest. Band edges are those of the unstrained bulk crystals in HSE06, plus any spin–orbit shift, lined up by the atoms' potentials in each slab's middle, and followed to the interface along any field there. The spin–orbit shifts of TeO₂ are from r²SCAN in VASP.", "check_against_measurements": {"summary": "The barriers were compared with published measurements on 249 pairs, whatever face was measured and with a pair's two barriers related by its measured gap, and were 0.45 eV off for electrons and 0.53 for holes (root mean square), with the largest misses on wide gaps. Their differences between two substrates under one metal beat predicting none, though for electrons only narrowly without the gaps of over 5 eV, but those between two metals on one substrate didn't: they were 0.44 eV off against 0.38, though 70% of those measured at 0.2 eV or more had the right sign. The works were compared with those of 62 pairs, mostly from liquid drops on ceramics or glass and then raised by 28% (the median by which the solid metals' calculated surface energies exceed their liquids' measured surface tensions), and were 0.76 J/m² too high on average, most of all on nitrides, SiC and diamond, and their differences were worse than predicting none (1.04 against 0.54 J/m²). The dipole is unchecked. Where two metals' barriers were calculated to differ by 0.65 eV or more, the measured difference was typically a third of that, so a ranking of metals is the calculation's, and may not hold in real contacts. The 25 electron barriers that were calculated at 0.6 eV or less, with 1.5 eV or more for holes, were 0.5 eV too low on average. About a fifth of the library was added after this comparison: most of its magnets, ordered alloys and semimetals, every crystal of over 24 atoms, and those with Pr, Nd or a noble gas. Eleven electron barriers with those metals, seven of them Cr's, were then 0.77 eV off, or 0.43 without Cr on BN, which was 2.2 eV too low. Three more were stopped unfinished.", "properties": {"electron barrier": {"bar": "missed, with an error in a change of substrate of 0.63 eV, against a bar of 0.40 and 1.31 for predicting no change", "least_change_taken_as_resolved": "0.65 eV"}, "hole barrier": {"bar": "missed, with an error in a change of substrate of 0.80 eV, against a bar of 0.40 and 1.71 for predicting no change", "least_change_taken_as_resolved": "0.8 eV"}}, "failed": {"a barrier's change between two metals on one substrate": "an error of 0.44 eV, against a bar of 0.40 and 0.38 for predicting no change", "work of separation": "an error in a change of 1.04 J/m², against a bar of 0.45 and 0.54 for predicting no change"}}, "known_limit": "Against measurements of liquid metals on crystals with a gap, this method's works of separation did worse than predicting no change. They are those of ideal, clean faces, and can be many times the measured ones, above all on diamond, SiC and nitrides.", "warnings": ["Nothing tests how far the two crystals would react in time, or whether this interface could be grown. Other faces, endings or oxygen contents can give very different values."], "caution": "Some of these results are doubtful; see the notes after them.", "substrate": {"formula": "TeO2", "space_group": "P4_12_12", "lattice_lengths_A": [4.776, 4.776, 7.6], "face": "(100)", "cells_in_the_ending": 1, "outer_planes_before_relaxing": "Te, O at 0.5 Å, O₂ at 1.1 Å, O at 1.6 Å (the cut goes through a plane of Te₂, and leaves it partly filled, with Te)", "on_the_relaxed_bare_face": "each element's outermost atom lies at a depth of 0.0 Å for Te and 0.2 Å for O", "hse06_gap_eV": 4.12, "r2scan_rvv10_gap_without_spin_orbit_coupling_eV": 3.46, "spin_orbit_coupling_included": true, "bare_ionisation_energy_eV": 6.5, "bare_electron_affinity_eV": 2.37}, "film": {"formula": "TaAs", "space_group": "I4_1md", "lattice_lengths_A": [3.437, 3.437, 11.67], "face": "(001)", "cells_in_the_ending": 1, "outer_planes_before_relaxing": "Ta, As at 1.0 Å, Ta at 2.9 Å", "on_the_relaxed_bare_face": "each element's outermost atom lies at a depth of 0.0 Å for As and 1.1 Å for Ta", "note": "The lattice lengths are the unstrained crystal's, and the bare levels the strained film's.", "bare_work_function_eV": 4.37}, "fit": "6 cells of TaAs(001) on 2 of TeO₂(100), with [1-10] along [010], in 72.6 Å² and 144 atoms; the film is strained by +4.2% and −1.8% in the plane and −0.6% along its normal", "values": {"electron_barrier_eV": 1.92, "hole_barrier_eV": 2.2, "work_of_separation_J_per_m2": 2.36, "shortest_distance_across_A": 1.9, "interface_dipole_eV": 0.07}, "standard_errors": {}, "definitions": {"electron_barrier_eV": "The substrate's conduction edge less the Fermi level.", "hole_barrier_eV": "The Fermi level less the substrate's valence edge.", "work_of_separation_J_per_m2": "The energy to part the interface into two relaxed slabs, with the film still strained.", "shortest_distance_across_A": "The shortest distance between an atom of the substrate and one of the film.", "interface_dipole_eV": "How far joining raises the film's levels against the substrate's, from where a common vacuum level puts them."}, "search": ["the learned potential PET-MAD, with D3's dispersion, relaxed 32 placings, and has a work of separation of 4.52 J/m² for this one, against its own bare slabs", "TeO₂ ends, before relaxing and in one cell of its face, in Te, O at 0.5 Å, O₂ at 1.1 Å, O at 1.6 Å (the cut goes through a plane of Te₂, and leaves it partly filled, with Te)", "TaAs ends, before relaxing and in one cell of its face, in Ta, As at 1.0 Å, Ta at 2.9 Å"], "other_endings": [], "bonding": "shortest distance across 1.90 Å (Ta–O, the film's atom first); contacts within 1.17 times their covalent radii and 0.7 Å of both atoms' shortest: Ta–O 13.8 per nm² at 1.90–2.11 Å", "structure": {"cell_A": [[4.776, 0.0, 0.0], [0.0, 15.2, 0.0], [0.0, 0.0, 44.8]], "symbols": "Te O O O O Te Te O O O O Te Te O O O O Te Te O O O O Te Te O O O O Te Te O O O O Te Te O O O O Te Te O O O O Te Te O O O O Te Te O O O O Te Te O O O O Te Te O O O O Te Te O O O O Te Te O O O O Te Te O O O O Te Te O O O O Te As Ta As Ta As Ta As Ta As Ta As Ta As Ta As Ta As Ta As Ta As Ta As Ta As Ta As Ta As Ta As Ta As Ta As Ta As Ta As Ta As Ta As Ta As Ta As Ta", "substrate_atoms": 96, "positions_from_the_learned_potential_A": [[4.68, 15.11, 7.22], [3.18, 6.4, 7.4], [1.65, 4.14, 8.19], [4.06, 1.51, 7.96], [0.88, 6.99, 8.78], [2.24, 5.55, 9.18], [2.48, 2.03, 9.43], [3.62, 3.41, 10.02], [0.72, 5.25, 10.62], [3.12, 0.58, 10.52], [1.24, 2.41, 11.08], [0.12, 3.82, 11.68], [4.64, 0.01, 11.84], [3.52, 6.19, 12.39], [1.73, 4.29, 12.94], [4.12, 1.41, 13.02], [1.16, 7.11, 13.52], [2.28, 5.7, 14.07], [2.5, 1.9, 14.29], [3.62, 3.31, 14.83], [0.66, 5.21, 15.33], [3.04, 0.49, 15.41], [1.23, 2.39, 15.91], [0.11, 3.8, 16.45], [4.67, 0.0, 16.67], [3.54, 6.19, 17.22], [1.73, 4.29, 17.72], [4.12, 1.41, 17.8], [1.16, 7.11, 18.3], [2.28, 5.7, 18.84], [2.5, 1.9, 19.06], [3.62, 3.31, 19.61], [0.66, 5.21, 20.11], [3.04, 0.49, 20.18], [1.25, 2.39, 20.77], [0.08, 3.81, 21.23], [4.71, 0.02, 21.53], [3.67, 6.18, 22.05], [1.57, 4.42, 22.6], [4.07, 1.43, 22.7], [1.28, 7.28, 23.01], [2.41, 5.82, 23.53], [2.98, 2.18, 24.17], [3.74, 3.83, 23.96], [2.49, 7.91, 26.64], [4.19, 1.64, 25.6], [2.23, 3.04, 26.56], [0.13, 5.62, 25.84], [4.68, 7.51, 7.22], [3.18, 14.0, 7.4], [1.65, 11.74, 8.19], [4.06, 9.11, 7.96], [0.88, 14.59, 8.78], [2.24, 13.15, 9.18], [2.48, 9.63, 9.43], [3.62, 11.01, 10.02], [0.72, 12.85, 10.62], [3.12, 8.18, 10.52], [1.24, 10.01, 11.08], [0.12, 11.42, 11.68], [4.64, 7.61, 11.84], [3.52, 13.79, 12.39], [1.73, 11.89, 12.94], [4.12, 9.01, 13.02], [1.16, 14.71, 13.52], [2.28, 13.3, 14.07], [2.5, 9.5, 14.29], [3.62, 10.91, 14.83], [0.66, 12.81, 15.33], [3.04, 8.09, 15.41], [1.23, 9.99, 15.91], [0.11, 11.4, 16.45], [4.67, 7.6, 16.67], [3.54, 13.79, 17.22], [1.73, 11.89, 17.72], [4.12, 9.01, 17.8], [1.16, 14.71, 18.3], [2.28, 13.3, 18.84], [2.5, 9.5, 19.06], [3.62, 10.91, 19.61], [0.66, 12.81, 20.11], [3.04, 8.09, 20.18], [1.21, 9.96, 20.73], [0.07, 11.4, 21.25], [0.01, 7.7, 21.47], [3.6, 13.78, 22.13], [1.63, 11.94, 22.53], [4.1, 9.02, 22.65], [1.24, 14.82, 23.07], [2.28, 13.3, 23.64], [3.52, 9.65, 24.57], [3.84, 11.33, 23.97], [2.23, 0.15, 26.46], [0.32, 9.42, 25.72], [2.61, 10.67, 26.4], [0.04, 13.18, 25.84], [0.0, 5.47, 37.58], [2.39, 5.47, 36.62], [3.59, 6.74, 34.63], [1.2, 6.74, 33.66], [0.06, 8.03, 31.72], [2.46, 8.0, 30.74], [1.18, 6.71, 28.9], [3.57, 6.75, 27.94], [0.0, 10.54, 37.58], [2.39, 10.54, 36.62], [3.59, 11.8, 34.63], [1.2, 11.8, 33.66], [0.01, 13.07, 31.73], [2.39, 13.06, 30.78], [1.19, 11.82, 28.84], [3.56, 11.77, 27.91], [2.39, 8.01, 37.58], [0.0, 8.01, 36.62], [1.2, 9.27, 34.63], [3.59, 9.27, 33.66], [2.4, 10.52, 31.71], [0.01, 10.56, 30.79], [3.81, 9.27, 28.8], [1.46, 9.34, 27.32], [0.0, 0.41, 37.58], [2.39, 0.41, 36.62], [3.59, 1.67, 34.63], [1.2, 1.67, 33.66], [4.74, 2.92, 31.71], [2.33, 2.95, 30.72], [0.92, 1.69, 28.76], [3.21, 1.52, 27.3], [2.39, 13.07, 37.58], [0.0, 13.07, 36.62], [1.2, 14.34, 34.63], [3.59, 14.34, 33.66], [2.39, 0.42, 31.7], [0.01, 0.39, 30.79], [3.62, 14.28, 28.87], [1.25, 14.37, 27.97], [2.39, 2.94, 37.58], [0.0, 2.94, 36.62], [1.2, 4.2, 34.63], [3.59, 4.2, 33.66], [2.39, 5.47, 31.73], [0.0, 5.48, 30.82], [3.63, 4.26, 28.86], [1.26, 4.22, 27.89]], "relaxed_positions_A": [[4.68, 15.11, 7.22], [3.18, 6.4, 7.4], [1.65, 4.14, 8.19], [4.06, 1.51, 7.96], [0.88, 6.99, 8.78], [2.24, 5.55, 9.18], [2.48, 2.03, 9.43], [3.62, 3.41, 10.02], [0.72, 5.25, 10.62], [3.12, 0.58, 10.52], [1.24, 2.41, 11.08], [0.12, 3.82, 11.68], [4.64, 0.01, 11.84], [3.52, 6.19, 12.39], [1.73, 4.29, 12.94], [4.12, 1.41, 13.02], [1.16, 7.11, 13.52], [2.28, 5.7, 14.07], [2.5, 1.9, 14.29], [3.62, 3.31, 14.83], [0.66, 5.21, 15.33], [3.04, 0.49, 15.41], [1.23, 2.39, 15.91], [0.11, 3.8, 16.45], [4.67, 0.0, 16.67], [3.54, 6.19, 17.22], [1.73, 4.29, 17.72], [4.12, 1.41, 17.8], [1.16, 7.11, 18.3], [2.28, 5.7, 18.84], [2.5, 1.9, 19.06], [3.62, 3.31, 19.61], [0.66, 5.21, 20.11], [3.04, 0.49, 20.18], [1.24, 2.37, 20.75], [0.1, 3.81, 21.23], [4.74, 0.04, 21.54], [3.67, 6.17, 22.02], [1.6, 4.39, 22.56], [4.1, 1.37, 22.78], [1.27, 7.23, 22.99], [2.43, 5.8, 23.47], [3.06, 2.17, 24.28], [3.77, 3.82, 23.96], [2.56, 8.05, 26.67], [4.27, 1.77, 25.71], [2.24, 3.06, 26.58], [0.16, 5.7, 25.89], [4.68, 7.51, 7.22], [3.18, 14.0, 7.4], [1.65, 11.74, 8.19], [4.06, 9.11, 7.96], [0.88, 14.59, 8.78], [2.24, 13.15, 9.18], [2.48, 9.63, 9.43], [3.62, 11.01, 10.02], [0.72, 12.85, 10.62], [3.12, 8.18, 10.52], [1.24, 10.01, 11.08], [0.12, 11.42, 11.68], [4.64, 7.61, 11.84], [3.52, 13.79, 12.39], [1.73, 11.89, 12.94], [4.12, 9.01, 13.02], [1.16, 14.71, 13.52], [2.28, 13.3, 14.07], [2.5, 9.5, 14.29], [3.62, 10.91, 14.83], [0.66, 12.81, 15.33], [3.04, 8.09, 15.41], [1.23, 9.99, 15.91], [0.11, 11.4, 16.45], [4.67, 7.6, 16.67], [3.54, 13.79, 17.22], [1.73, 11.89, 17.72], [4.12, 9.01, 17.8], [1.16, 14.71, 18.3], [2.28, 13.3, 18.84], [2.5, 9.5, 19.06], [3.62, 10.91, 19.61], [0.66, 12.81, 20.11], [3.04, 8.09, 20.18], [1.21, 9.96, 20.7], [0.08, 11.39, 21.24], [0.01, 7.72, 21.47], [3.67, 13.76, 22.11], [1.67, 11.92, 22.48], [4.14, 8.99, 22.67], [1.3, 14.79, 22.98], [2.34, 13.27, 23.56], [3.58, 9.71, 24.71], [3.88, 11.35, 23.99], [2.32, 0.27, 26.46], [0.39, 9.6, 25.83], [2.69, 10.7, 26.38], [0.07, 13.31, 25.78], [0.05, 5.57, 37.59], [2.44, 5.58, 36.63], [3.64, 6.84, 34.64], [1.25, 6.84, 33.67], [0.1, 8.12, 31.74], [2.5, 8.11, 30.75], [1.21, 6.84, 28.88], [3.57, 6.96, 27.89], [0.05, 10.64, 37.59], [2.44, 10.64, 36.63], [3.64, 11.9, 34.64], [1.25, 11.9, 33.67], [0.05, 13.17, 31.74], [2.44, 13.16, 30.78], [1.18, 11.91, 28.81], [3.54, 11.87, 27.8], [2.44, 8.11, 37.59], [0.05, 8.11, 36.63], [1.25, 9.37, 34.64], [3.64, 9.37, 33.67], [2.47, 10.64, 31.73], [0.08, 10.65, 30.8], [3.82, 9.43, 28.84], [1.44, 9.45, 27.53], [0.05, 0.51, 37.59], [2.44, 0.51, 36.63], [3.64, 1.77, 34.64], [1.25, 1.77, 33.67], [4.79, 3.03, 31.72], [2.39, 3.04, 30.71], [0.99, 1.73, 28.8], [3.32, 1.56, 27.48], [2.44, 13.17, 37.59], [0.05, 13.18, 36.63], [1.25, 14.44, 34.64], [3.64, 14.44, 33.67], [2.43, 0.51, 31.72], [0.05, 0.5, 30.81], [3.7, 14.38, 28.87], [1.35, 14.47, 27.87], [2.44, 3.04, 37.59], [0.05, 3.04, 36.63], [1.25, 4.3, 34.64], [3.64, 4.3, 33.67], [2.44, 5.57, 31.73], [0.05, 5.58, 30.78], [3.71, 4.35, 28.83], [1.37, 4.19, 27.83]], "largest_force_eV_per_A": 0.126}, "notes_on_the_results": {"warnings": ["TeO₂'s bare levels, and so the dipole, are those of its partly filled plane, and may be far from a real surface's. So may the line-up, where the crystals hardly bond.", "TaAs has few states at its Fermi level, which its faces, strain or doping can therefore move, and it's calculated without spin–orbit coupling.", "The joined cell has rearranged, moving an atom of O in TeO₂ by 3.9 Å, and another search could end elsewhere.", "The crystals have begun to react or mix, and the values include that. These atoms have lost at least half of their shortest bonds to their own crystal, and are bonded to the other: 4 O of TeO₂ (from Te to Ta) and 2 Te of TeO₂ (from O to Ta).", "Alone, the slab of TaAs has rearranged, moving an atom of Ta by 2.1 Å. Its bare levels are that slab's, and the work is measured against it.", "The new slab is one more start, and not a search of the face's reconstructions, and the second joined cell is one more placing. A lower joined cell would have a higher work, and could have another line-up and dipole. The comparison with measurements had each search's own bare slabs and joined cell, so it doesn't test a work that is found this way."]}, "run_times": ["structure search with the learned potential PET-MAD and D3 (144 atoms): 766 s on 16 vCPUs (AMD EPYC).", "r²SCAN+rVV10 potentials and edges of a bulk crystal in our DFT code (12 atoms): 5 s on 16 vCPUs (AMD EPYC).", "HSE06 band edges of a bulk crystal in our DFT code (12 atoms): 10 s on 16 vCPUs (AMD EPYC).", "r²SCAN+rVV10 relaxation of a slab in our DFT code, 3 runs (48 to 144 atoms): 163 to 1,660 s each on 16 vCPUs (Intel Xeon).", "r²SCAN+rVV10 single point of a slab in our DFT code (144 atoms): 281 s on 60 vCPUs (Intel Xeon).", "r²SCAN+rVV10 single point of a slab in our DFT code, 2 runs (48 to 96 atoms): 252 to 267 s each on 16 vCPUs (Intel Xeon).", "r²SCAN+rVV10 single point of a slab in our DFT code, 2 runs (144 atoms): 243 to 280 s each on 60 vCPUs (AMD EPYC).", "r²SCAN+rVV10 single point of a slab in our DFT code (96 atoms): 157 s on 32 vCPUs (AMD EPYC).", "r²SCAN+rVV10 single point of a slab in our DFT code, 2 runs (48 atoms): 110 to 113 s each on 16 vCPUs (AMD EPYC).", "potentials and band edges of a bulk crystal in our DFT code, in r²SCAN+rVV10 (12 atoms): 4 s on 16 vCPUs (AMD EPYC).", "r²SCAN+rVV10 relaxation of a slab in our DFT code (48 atoms): 242 s on 8 vCPUs (Intel Xeon).", "search of a film's placings with the learned potential PET-MAD and D3 (144 atoms): 52 s on 16 vCPUs (Intel Xeon).", "r²SCAN+rVV10 relaxation of a slab in our DFT code (144 atoms): 195 s on 32 vCPUs (AMD EPYC).", "HSE06 band edges of TeO₂, at listed points and over the zone, in our DFT code (12 atoms): 17 s on 16 vCPUs (AMD EPYC)."]}